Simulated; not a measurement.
{"material": "P-62m TaN(11-20) on Amm2 BaTiO₃(100)", "family": "metals on semiconductors and insulators", "design": {"substrate": "BaTiO3 Amm2", "film": "TaN", "fit": 1}, "method": "One abrupt interface between two stoichiometric slabs in vacuum, at 0 K, with the film strained to the substrate. Indices are on the axes of each space group's standard setting. Each crystal was relaxed beforehand in r²SCAN+rVV10 in VASP. The learned potential PET-MAD ranked its faces and endings, and with D3 chose the arrangement, and but for magnetic metals and some other magnets set the film's thinning and inner displacements and each slab's far face, which DFT holds as they are. r²SCAN+rVV10 in our DFT code (PAW, 480 eV, dipole correction) relaxed up to 6 Å on each side of the interface, and the same atoms of each slab alone, for up to three pairs of endings. The values are those of the pair with the highest work of separation less the cost of its two cuts, which is the potential's less what the bare slabs gain in DFT. That pair's bare film is then compared, by its shape, with a table, made once beforehand, of the substrates that this library's calculations relaxed for the same cut of its face. Here the most like of them lies clearly above the lowest in a cell that tiles this one, of those with no more paired anions. So the film is also started from that lowest slab, strained to fit, and relaxed and run in the same way as the search's. It ends 0.24 J/m² lower, so the work of separation, the film's bare levels and the dipole are that film's. Band edges are those of the unstrained bulk crystals in HSE06, plus any spin–orbit shift, lined up by the atoms' potentials in each slab's middle, and followed to the interface along any field there. The spin–orbit shifts of BaTiO₃ are from r²SCAN in VASP.", "check_against_measurements": {"summary": "The barriers were compared with published measurements on 249 pairs, whatever face was measured and with a pair's two barriers related by its measured gap, and were 0.45 eV off for electrons and 0.53 for holes (root mean square), with the largest misses on wide gaps. Their differences between two substrates under one metal beat predicting none, though for electrons only narrowly without the gaps of over 5 eV, but those between two metals on one substrate didn't: they were 0.44 eV off against 0.38, though 70% of those measured at 0.2 eV or more had the right sign. The works were compared with those of 62 pairs, mostly from liquid drops on ceramics or glass and then raised by 28% (the median by which the solid metals' calculated surface energies exceed their liquids' measured surface tensions), and were 0.76 J/m² too high on average, most of all on nitrides, SiC and diamond, and their differences were worse than predicting none (1.04 against 0.54 J/m²). The dipole is unchecked. Where two metals' barriers were calculated to differ by 0.65 eV or more, the measured difference was typically a third of that, so a ranking of metals is the calculation's, and may not hold in real contacts. The 25 electron barriers that were calculated at 0.6 eV or less, with 1.5 eV or more for holes, were 0.5 eV too low on average. About a fifth of the library was added after this comparison: most of its magnets, ordered alloys and semimetals, every crystal of over 24 atoms, and those with Pr, Nd or a noble gas. Eleven electron barriers with those metals, seven of them Cr's, were then 0.77 eV off, or 0.43 without Cr on BN, which was 2.2 eV too low. Three more were stopped unfinished.", "properties": {"electron barrier": {"bar": "missed, with an error in a change of substrate of 0.63 eV, against a bar of 0.40 and 1.31 for predicting no change", "least_change_taken_as_resolved": "0.65 eV"}, "hole barrier": {"bar": "missed, with an error in a change of substrate of 0.80 eV, against a bar of 0.40 and 1.71 for predicting no change", "least_change_taken_as_resolved": "0.8 eV"}}, "failed": {"a barrier's change between two metals on one substrate": "an error of 0.44 eV, against a bar of 0.40 and 0.38 for predicting no change", "work of separation": "an error in a change of 1.04 J/m², against a bar of 0.45 and 0.54 for predicting no change"}}, "known_limit": "Against measurements of liquid metals on crystals with a gap, this method's works of separation did worse than predicting no change. They are those of ideal, clean faces, and can be many times the measured ones, above all on diamond, SiC and nitrides.", "warnings": ["Nothing tests how far the two crystals would react in time, or whether this interface could be grown. Other faces, endings or oxygen contents can give very different values."], "caution": "Some of these results are doubtful; see the notes after them.", "substrate": {"formula": "BaTiO3", "space_group": "Amm2", "lattice_lengths_A": [3.972, 5.668, 5.683], "face": "(100)", "cells_in_the_ending": 1, "outer_planes_before_relaxing": "TiO₂, BaO at 2.0 Å", "on_the_relaxed_bare_face": "each element's outermost atom lies at a depth of 0.0 Å for O, 0.1 Å for Ti and 1.9 Å for Ba", "hse06_gap_eV": 3.52, "r2scan_rvv10_gap_without_spin_orbit_coupling_eV": 2.44, "spin_orbit_coupling_included": true, "bare_ionisation_energy_eV": 7.51, "bare_electron_affinity_eV": 4.0}, "film": {"formula": "TaN", "space_group": "P-62m", "lattice_lengths_A": [5.193, 5.193, 2.905], "face": "(11-20)", "cells_in_the_ending": 1, "outer_planes_before_relaxing": "N₂, N at 0.5 Å, Ta₃ at 1.0 Å, N₂ at 2.6 Å", "on_the_relaxed_bare_face": "each element's outermost atom lies at a depth of 0.0 Å for N and 0.6 Å for Ta", "note": "The lattice lengths are the unstrained crystal's, and the bare levels the strained film's.", "bare_work_function_eV": 5.15}, "fit": "3 cells of TaN(11-20) on 5 of BaTiO₃(100), with [0001] along [031], in 80.5 Å² and 215 atoms; the film is strained by +2.9% and −0.1% in the plane and −0.7% along its normal", "values": {"electron_barrier_eV": 0.65, "hole_barrier_eV": 2.87, "work_of_separation_J_per_m2": null, "shortest_distance_across_A": 1.88, "interface_dipole_eV": 0.51}, "standard_errors": {}, "definitions": {"electron_barrier_eV": "The substrate's conduction edge less the Fermi level.", "hole_barrier_eV": "The Fermi level less the substrate's valence edge.", "work_of_separation_J_per_m2": "The energy to part the interface into two relaxed slabs, with the film still strained.", "shortest_distance_across_A": "The shortest distance between an atom of the substrate and one of the film.", "interface_dipole_eV": "How far joining raises the film's levels against the substrate's, from where a common vacuum level puts them."}, "search": ["BaTiO₃ ends, before relaxing and in one cell of its face, in TiO₂, BaO at 2.0 Å", "TaN ends, before relaxing and in one cell of its face, in N₂, N at 0.5 Å, Ta₃ at 1.0 Å, N₂ at 2.6 Å"], "other_endings": ["with BaTiO₃ ending in BaO, TiO₂ at 2.0 Å, the search's own cells rank 0.49 J/m² behind in the same DFT, and that pair was taken no further"], "bonding": "shortest distance across 1.88 Å (Ta–O, the film's atom first); contacts within 1.17 times their covalent radii and 0.7 Å of both atoms' shortest: Ta–O 3.7 per nm² at 1.88–2.16 Å, N–Ti 6.2 per nm² at 2.14–2.49 Å", "structure": {"cell_A": [[-8.016, 4.013, 0.0], [-4.035, -8.027, 0.0], [0.0, 0.0, 44.8]], "symbols": "Ba O Ti O O Ba O Ti O O Ba O Ti O O Ba O Ti O O Ba O Ti O O Ba O Ti O O Ba O Ti O O Ba O Ti O O Ba O Ti O O Ba O Ti O O Ba O Ti O O Ba O Ti O O Ba O Ti O O Ba O Ti O O Ba O Ti O O Ba O Ti O O Ba O Ti O O Ba O Ti O O Ba O Ti O O Ba O Ti O O Ba O Ti O O Ba O Ti O O Ba O Ti O O Ba O Ti O O Ba O Ti O O Ta Ta Ta N N N Ta Ta Ta N N N Ta Ta Ta N N N Ta Ta Ta N N N Ta Ta Ta N N N Ta Ta Ta N N N Ta Ta Ta N N N Ta Ta Ta N N N Ta Ta Ta N N N Ta Ta Ta N N N Ta Ta Ta N N N Ta Ta Ta N N N Ta Ta Ta N N N Ta Ta Ta N N N Ta Ta Ta N N N", "substrate_atoms": 125, "positions_from_the_learned_potential_A": [[-8.03, -4.02, 6.78], [-5.97, -1.95, 6.73], [-6.05, -2.04, 8.62], [-5.99, -3.95, 8.64], [-7.97, -1.97, 8.64], [-8.03, -4.01, 10.67], [-5.97, -1.95, 10.67], [-6.07, -2.05, 12.64], [-5.98, -3.93, 12.64], [-7.95, -1.96, 12.64], [-8.03, -4.01, 14.62], [-5.97, -1.95, 14.62], [-6.07, -2.05, 16.61], [-5.98, -3.93, 16.61], [-7.95, -1.96, 16.61], [-8.03, -4.01, 18.59], [-5.97, -1.95, 18.59], [-6.08, -2.06, 20.58], [-6.0, -3.93, 20.57], [-7.96, -1.94, 20.6], [-8.05, -3.98, 22.55], [-5.92, -1.99, 22.53], [-6.13, -2.23, 24.57], [-6.08, -4.06, 24.38], [-7.87, -2.02, 24.39], [-8.02, -0.0, 6.78], [-5.96, 2.06, 6.73], [-6.04, 1.97, 8.62], [-5.98, 0.07, 8.64], [-7.96, 2.05, 8.64], [-8.02, 0.0, 10.67], [-5.96, 2.06, 10.67], [-6.06, 1.97, 12.64], [-5.97, 0.08, 12.64], [-7.94, 2.06, 12.64], [-8.02, 0.01, 14.62], [-5.96, 2.06, 14.62], [-6.06, 1.97, 16.61], [-5.97, 0.08, 16.61], [-7.94, 2.06, 16.61], [-8.02, 0.01, 18.59], [-5.96, 2.06, 18.59], [-6.06, 1.97, 20.52], [-5.97, 0.11, 20.59], [-7.92, 2.07, 20.58], [-7.95, 0.01, 22.58], [-6.02, 2.11, 22.66], [-5.72, 1.75, 24.5], [-5.89, 0.0, 24.58], [-7.75, 2.27, 24.75], [-4.02, -4.02, 6.78], [-1.96, -1.95, 6.73], [-2.04, -2.04, 8.62], [-9.99, 0.07, 8.64], [-3.95, -1.97, 8.64], [-4.02, -4.01, 10.67], [-1.96, -1.95, 10.67], [-2.05, -2.05, 12.64], [-9.98, 0.08, 12.64], [-3.94, -1.96, 12.64], [-4.02, -4.01, 14.62], [-1.96, -1.95, 14.62], [-2.05, -2.05, 16.61], [-9.98, 0.08, 16.61], [-3.94, -1.96, 16.61], [-4.02, -4.01, 18.59], [-1.96, -1.95, 18.59], [-2.03, -2.05, 20.55], [-9.96, 0.08, 20.61], [-3.9, -1.97, 20.55], [-4.06, -3.96, 22.49], [-1.92, -1.88, 22.57], [-2.17, -1.88, 24.51], [-9.8, 0.23, 24.38], [-3.9, -2.01, 24.51], [-4.01, -0.0, 6.78], [-5.98, -5.96, 6.73], [-6.06, -6.05, 8.62], [-1.97, 0.07, 8.64], [-7.98, -5.98, 8.64], [-4.01, 0.0, 10.67], [-5.98, -5.96, 10.67], [-6.08, -6.06, 12.64], [-1.96, 0.08, 12.64], [-7.96, -5.97, 12.64], [-4.01, 0.01, 14.62], [-5.98, -5.97, 14.62], [-6.08, -6.06, 16.61], [-1.96, 0.08, 16.61], [-7.96, -5.97, 16.61], [-4.01, 0.01, 18.59], [-5.98, -5.97, 18.59], [-6.1, -6.08, 20.56], [-1.94, 0.08, 20.55], [-7.97, -5.98, 20.58], [-3.99, -0.05, 22.49], [-5.96, -6.02, 22.52], [-6.08, -6.07, 24.5], [-2.0, 0.06, 24.49], [-7.96, -6.02, 24.25], [-8.01, 4.01, 6.78], [-9.98, -1.95, 6.73], [-10.07, -2.04, 8.62], [-10.0, -3.95, 8.64], [-3.96, -5.98, 8.64], [-12.04, -4.01, 10.67], [-9.98, -1.95, 10.67], [-10.08, -2.05, 12.64], [-10.0, -3.93, 12.64], [-3.95, -5.97, 12.64], [-12.05, -4.01, 14.62], [-9.98, -1.95, 14.62], [-10.08, -2.05, 16.61], [-10.0, -3.93, 16.61], [-3.95, -5.97, 16.61], [-12.05, -4.01, 18.59], [-9.98, -1.95, 18.59], [-10.09, -2.03, 20.52], [-9.99, -3.91, 20.59], [-3.92, -5.96, 20.58], [-4.02, -7.97, 22.6], [-10.04, -2.01, 22.72], [-10.24, -1.53, 24.54], [-10.16, -2.69, 26.0], [-4.06, -5.79, 24.49], [-6.18, -4.46, 38.07], [-4.84, 1.53, 37.67], [-6.16, -1.08, 37.65], [-4.16, -0.44, 37.86], [-6.9, -5.88, 36.9], [-5.46, -3.04, 36.9], [-4.16, -0.46, 35.46], [-6.85, -2.47, 35.31], [-8.19, -5.13, 35.3], [-6.18, -4.47, 34.74], [-4.94, -1.99, 34.35], [-3.39, 1.08, 34.36], [-6.18, -4.47, 32.75], [-4.83, 1.55, 32.75], [-6.18, -1.13, 32.75], [-4.17, -0.46, 32.21], [-6.97, -6.05, 31.74], [-5.4, -2.89, 31.74], [-4.17, -0.45, 30.12], [-6.86, -2.47, 30.21], [-8.16, -5.11, 30.17], [-6.17, -4.47, 29.56], [-4.98, -2.1, 29.23], [-3.32, 1.16, 29.21], [-6.19, -4.47, 27.55], [-4.82, 1.54, 27.65], [-6.23, -1.14, 27.74], [-4.21, -0.45, 27.32], [-6.82, -6.1, 26.66], [-5.51, -2.81, 26.68], [-8.85, -3.12, 38.07], [-7.51, 2.87, 37.67], [-8.83, 0.26, 37.65], [-6.83, 0.9, 37.86], [-9.57, -4.55, 36.9], [-8.14, -1.7, 36.9], [-6.84, 0.88, 35.46], [-9.52, -1.13, 35.31], [-10.86, -3.79, 35.3], [-8.85, -3.13, 34.74], [-7.61, -0.66, 34.35], [-6.06, 2.42, 34.36], [-8.86, -3.13, 32.75], [-7.5, 2.89, 32.75], [-8.85, 0.21, 32.75], [-6.84, 0.88, 32.21], [-9.64, -4.71, 31.74], [-8.07, -1.55, 31.74], [-6.8, 0.93, 30.12], [-9.55, -1.15, 30.19], [-10.87, -3.85, 30.13], [-8.86, -3.12, 29.53], [-7.67, -0.69, 29.29], [-5.94, 2.51, 29.18], [-8.93, -3.29, 27.44], [-7.66, 2.64, 26.57], [-8.95, 0.07, 27.64], [-6.95, 0.84, 27.35], [-9.61, -5.14, 26.35], [-8.06, -1.62, 26.93], [-3.51, -5.8, 38.07], [-2.17, 0.2, 37.67], [-3.48, -2.42, 37.65], [-1.49, -1.78, 37.86], [-4.22, -7.22, 36.9], [-2.79, -4.38, 36.9], [-1.49, -1.79, 35.46], [-4.18, -3.81, 35.31], [-5.51, -6.47, 35.3], [-3.51, -5.81, 34.74], [-2.27, -3.33, 34.35], [-0.72, -0.26, 34.36], [-3.51, -5.81, 32.75], [-2.16, 0.21, 32.75], [-3.5, -2.47, 32.75], [-1.49, -1.8, 32.21], [-4.3, -7.39, 31.74], [-2.72, -4.23, 31.74], [-1.52, -1.78, 30.18], [-4.18, -3.82, 30.17], [-5.51, -6.48, 30.19], [-3.5, -5.84, 29.52], [-2.3, -3.35, 29.19], [-0.76, -0.23, 29.24], [-3.48, -5.96, 27.47], [-2.13, 0.18, 27.62], [-3.59, -2.54, 27.57], [-1.67, -1.89, 26.86], [-4.38, -7.58, 26.72], [-2.78, -4.28, 26.76]], "relaxed_positions_A": [[-8.03, -4.02, 6.78], [-5.97, -1.95, 6.73], [-6.05, -2.04, 8.62], [-5.99, -3.95, 8.64], [-7.97, -1.97, 8.64], [-8.03, -4.01, 10.67], [-5.97, -1.95, 10.67], [-6.07, -2.05, 12.64], [-5.98, -3.93, 12.64], [-7.95, -1.96, 12.64], [-8.03, -4.01, 14.62], [-5.97, -1.95, 14.62], [-6.07, -2.05, 16.61], [-5.98, -3.93, 16.61], [-7.95, -1.96, 16.61], [-8.03, -4.01, 18.59], [-5.97, -1.95, 18.59], [-6.08, -2.07, 20.58], [-6.0, -3.93, 20.56], [-7.95, -1.95, 20.6], [-8.05, -4.0, 22.55], [-5.91, -2.0, 22.54], [-6.16, -2.26, 24.55], [-6.1, -4.08, 24.39], [-7.89, -2.07, 24.35], [-8.02, -0.0, 6.78], [-5.96, 2.06, 6.73], [-6.04, 1.97, 8.62], [-5.98, 0.07, 8.64], [-7.96, 2.05, 8.64], [-8.02, 0.0, 10.67], [-5.96, 2.06, 10.67], [-6.06, 1.97, 12.64], [-5.97, 0.08, 12.64], [-7.94, 2.06, 12.64], [-8.02, 0.01, 14.62], [-5.96, 2.06, 14.62], [-6.06, 1.97, 16.61], [-5.97, 0.08, 16.61], [-7.94, 2.06, 16.61], [-8.02, 0.01, 18.59], [-5.96, 2.06, 18.59], [-6.06, 1.96, 20.54], [-5.97, 0.11, 20.58], [-7.92, 2.07, 20.57], [-7.96, -0.0, 22.57], [-6.03, 2.1, 22.63], [-5.76, 1.75, 24.48], [-5.95, 0.0, 24.55], [-7.69, 2.4, 24.76], [-4.02, -4.02, 6.78], [-1.96, -1.95, 6.73], [-2.04, -2.04, 8.62], [-9.99, 0.07, 8.64], [-3.95, -1.97, 8.64], [-4.02, -4.01, 10.67], [-1.96, -1.95, 10.67], [-2.05, -2.05, 12.64], [-9.98, 0.08, 12.64], [-3.94, -1.96, 12.64], [-4.02, -4.01, 14.62], [-1.96, -1.95, 14.62], [-2.05, -2.05, 16.61], [-9.98, 0.08, 16.61], [-3.94, -1.96, 16.61], [-4.02, -4.01, 18.59], [-1.96, -1.95, 18.59], [-2.03, -2.04, 20.58], [-9.97, 0.08, 20.61], [-3.91, -1.97, 20.56], [-4.07, -3.98, 22.52], [-1.91, -1.88, 22.56], [-2.13, -1.9, 24.55], [-9.74, 0.25, 24.38], [-3.87, -2.05, 24.58], [-4.01, -0.0, 6.78], [-5.98, -5.96, 6.73], [-6.06, -6.05, 8.62], [-1.97, 0.07, 8.64], [-7.98, -5.98, 8.64], [-4.01, 0.0, 10.67], [-5.98, -5.96, 10.67], [-6.08, -6.06, 12.64], [-1.96, 0.08, 12.64], [-7.96, -5.97, 12.64], [-4.01, 0.01, 14.62], [-5.98, -5.97, 14.62], [-6.08, -6.06, 16.61], [-1.96, 0.08, 16.61], [-7.96, -5.97, 16.61], [-4.01, 0.01, 18.59], [-5.98, -5.97, 18.59], [-6.1, -6.08, 20.61], [-1.95, 0.07, 20.55], [-7.99, -5.98, 20.58], [-3.98, -0.06, 22.53], [-5.98, -6.02, 22.48], [-6.11, -6.09, 24.62], [-2.01, 0.08, 24.48], [-7.99, -6.03, 24.26], [-8.01, 4.01, 6.78], [-9.98, -1.95, 6.73], [-10.07, -2.04, 8.62], [-10.0, -3.95, 8.64], [-3.96, -5.98, 8.64], [-12.04, -4.01, 10.67], [-9.98, -1.95, 10.67], [-10.08, -2.05, 12.64], [-10.0, -3.93, 12.64], [-3.95, -5.97, 12.64], [-12.05, -4.01, 14.62], [-9.98, -1.95, 14.62], [-10.08, -2.05, 16.61], [-10.0, -3.93, 16.61], [-3.95, -5.97, 16.61], [-12.05, -4.01, 18.59], [-9.98, -1.95, 18.59], [-10.1, -2.03, 20.58], [-10.0, -3.91, 20.59], [-3.93, -5.96, 20.57], [-4.03, -7.96, 22.6], [-10.06, -1.98, 22.69], [-10.26, -1.51, 24.6], [-10.18, -2.7, 26.01], [-4.07, -5.78, 24.49], [-6.19, -4.49, 38.08], [-4.86, 1.5, 37.68], [-6.17, -1.11, 37.66], [-4.18, -0.47, 37.86], [-6.91, -5.91, 36.91], [-5.48, -3.07, 36.9], [-4.18, -0.49, 35.47], [-6.87, -2.5, 35.31], [-8.2, -5.16, 35.31], [-6.2, -4.5, 34.75], [-4.95, -2.03, 34.36], [-3.4, 1.05, 34.36], [-6.2, -4.5, 32.76], [-4.85, 1.52, 32.76], [-6.19, -1.16, 32.76], [-4.18, -0.49, 32.21], [-6.99, -6.08, 31.75], [-5.41, -2.92, 31.75], [-4.18, -0.49, 30.18], [-6.88, -2.5, 30.2], [-8.19, -5.15, 30.19], [-6.18, -4.49, 29.62], [-4.98, -2.07, 29.2], [-3.35, 1.1, 29.2], [-6.2, -4.47, 27.59], [-4.83, 1.49, 27.65], [-6.25, -1.14, 27.69], [-4.24, -0.44, 27.13], [-6.83, -6.08, 26.64], [-5.54, -2.81, 26.67], [-8.87, -3.15, 38.08], [-7.53, 2.84, 37.68], [-8.84, 0.22, 37.66], [-6.85, 0.86, 37.86], [-9.58, -4.58, 36.91], [-8.15, -1.73, 36.9], [-6.85, 0.85, 35.47], [-9.54, -1.16, 35.31], [-10.87, -3.82, 35.31], [-8.87, -3.16, 34.75], [-7.63, -0.69, 34.36], [-6.08, 2.39, 34.36], [-8.87, -3.16, 32.76], [-7.52, 2.85, 32.76], [-8.86, 0.18, 32.76], [-6.85, 0.85, 32.21], [-9.66, -4.74, 31.75], [-8.08, -1.58, 31.75], [-6.78, 0.86, 30.18], [-9.54, -1.15, 30.17], [-10.9, -3.89, 30.1], [-8.89, -3.17, 29.58], [-7.66, -0.72, 29.27], [-5.94, 2.42, 29.22], [-8.94, -3.27, 27.48], [-7.57, 2.8, 26.6], [-8.93, 0.06, 27.56], [-7.01, 0.88, 27.3], [-9.57, -5.1, 26.4], [-8.08, -1.59, 26.87], [-3.52, -5.83, 38.08], [-2.19, 0.16, 37.68], [-3.5, -2.45, 37.66], [-1.5, -1.81, 37.86], [-4.24, -7.25, 36.91], [-2.81, -4.41, 36.9], [-1.51, -1.83, 35.47], [-4.19, -3.84, 35.31], [-5.53, -6.5, 35.31], [-3.52, -5.84, 34.75], [-2.28, -3.36, 34.36], [-0.73, -0.29, 34.36], [-3.53, -5.84, 32.76], [-2.17, 0.18, 32.76], [-3.52, -2.5, 32.76], [-1.51, -1.83, 32.21], [-4.31, -7.42, 31.75], [-2.74, -4.26, 31.75], [-1.57, -1.78, 30.2], [-4.19, -3.82, 30.16], [-5.52, -6.51, 30.18], [-3.52, -5.86, 29.59], [-2.31, -3.36, 29.16], [-0.79, -0.25, 29.21], [-3.5, -5.95, 27.52], [-2.18, 0.16, 27.59], [-3.61, -2.54, 27.49], [-1.68, -1.87, 26.78], [-4.45, -7.49, 26.7], [-2.77, -4.31, 26.7]], "largest_force_eV_per_A": 0.07}, "notes_on_the_results": {"warnings": ["The joined cell has rearranged, moving an atom of O in BaTiO₃ by 1.9 Å, and another search could end elsewhere.", "The crystals have begun to react or mix, and the values include that. These atoms have lost at least half of their shortest bonds to their own crystal, and are bonded to the other: 2 O of BaTiO₃ (from Ti to Ta).", "Alone, the slab of TaN has rearranged, moving an atom of Ta by 1.5 Å. Its bare levels are that slab's, and the work is measured against it.", "The joined cell is the search's own, and wasn't started again from the lower bare film, so it may not be the lowest. A lower one would have a higher work, and could have another line-up and dipole.", "The comparison with measurements had each search's own bare slabs and joined cell, so it doesn't test a work that is found this way."], "why_null": "Values of work_of_separation_J_per_m2 that aren't known to be sound are left out."}, "run_times": ["structure search with the learned potential PET-MAD and D3 (215 atoms): 484 s on 16 vCPUs (AMD EPYC).", "r²SCAN+rVV10 potentials and edges of a bulk crystal in our DFT code (5 atoms): 17 s on 16 vCPUs (Intel Xeon).", "HSE06 band edges of a bulk crystal in our DFT code (5 atoms): 19 s on 16 vCPUs (Intel Xeon).", "r²SCAN+rVV10 relaxation of a slab in our DFT code, 5 runs (90 to 215 atoms): 45 to 1,124 s each on 16 vCPUs (AMD EPYC, Intel Xeon).", "r²SCAN+rVV10 single point of a slab in our DFT code, 2 runs (215 atoms): 369 to 474 s each on 60 vCPUs (Intel Xeon).", "r²SCAN+rVV10 single point of a slab in our DFT code, 3 runs (90 to 125 atoms): 59 to 306 s each on 16 vCPUs (Intel Xeon).", "r²SCAN+rVV10 relaxation of the film that starts from the table's slab in our DFT code (90 atoms): 105 s on 16 vCPUs (Intel Xeon).", "r²SCAN+rVV10 single point of the film that starts from the table's slab in our DFT code (90 atoms): 72 s on 16 vCPUs (Intel Xeon).", "HSE06 band edges of BaTiO₃, at listed points and over the zone, in our DFT code (5 atoms): 12 s on 16 vCPUs (Intel Xeon)."]}